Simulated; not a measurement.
{"series": "Wet etching by F⁻, with 3 further water molecules: Sn(OH)–OSn(OH)₂CH₃, with OH or CH₃ on the centre", "what_changes": "the number of CH₃ groups on the centre", "about": "These values are gathered from the members' own records, and the series may have further members that aren't given here. A pair of members is compared in the methods that have both. The methods disagree on it if two put it in opposite orders, each by more than any stated margin, and it's otherwise too close to tell if one is within that margin. Signs are counted likewise. A percentage is null where the mean size is within the margin. Agreement between methods doesn't show that they're right.", "quantities": [{"quantity": "the free-energy barrier at 25 °C, in kJ/mol, as the largest rise from the separate reactants, their complex or an intermediate", "methods_and_checks": ["Each cluster is a free molecule, whose name gives the bond that breaks after a dash, or as atoms 1 and 2 of its SMILES, and one step's rate isn't a film's etch rate. The functionals' values are def2-TZVPD single points by PySCF 2.15.1, in SMD water unless another continuum is named, on B3LYP-D4's structures, which a learned potential proposed, and with B3LYP-D4's vibrations. Any CCSD(T) is Psi4 1.11's DLPNO, with MP2's correction to the basis limit and ωB97M-V's solvation. The separate reactants are the cluster alone, and the etchant with its waters, each at 1 mol/L but for water, which is pure. Every method's barrier is along the path whose top is the lowest found by ωB97M-V, though it may start from a minimum beside that path, and every method's highest free energy is on that same path, which needn't be the lowest by the other methods. These calculations missed their check against measurements. ωB97M-V's barriers are 13 kJ/mol (17%) off on average for molecules in water, and order 49 of 53 clearly different pairs rightly, but its differences are about as far off as the measured ones are large. Against films' etch rates it's 27 kJ/mol (30%) off for Si, Ge and their compounds, and 44 (54%) too low for metals' oxides. It orders only 24 of 35 clear pairs of films rightly, and wrongly makes nitride faster than silica in dilute HF, and Ge slower than Si in H₂O₂.", "A metal starts with at most four neighbours here, fewer than it has in many solids, and so may react far more easily than its film. Its levels include its uptake of water, which is taken to be fast, so they aren't like for like with a nonmetal's. It can take up only the case's own few waters, which it shares with any second metal, so it may still have too few."], "members": [{"member": "Sn(OH)₃–OSn(OH)₂CH₃", "note": "Binding first.", "ωB97M-V": 40.5, "PBE0-D3(BJ)": 37.0, "r²SCAN-D4": 42.0, "LC-ωPBE-D3(BJ)": 42.3, "ωB97M-V in C-PCM": 40.9}, {"member": "Sn(CH₃)(OH)₂–OSn(OH)₂CH₃", "note": "Binding first.", "ωB97M-V": 28.1, "PBE0-D3(BJ)": 32.7, "r²SCAN-D4": 30.1, "LC-ωPBE-D3(BJ)": 28.7, "ωB97M-V in C-PCM": 38.6}, {"member": "Sn(CH₃)₂(OH)–OSn(OH)₂CH₃", "note": "Binding first. Its record lists a doubt.", "ωB97M-V": 26.2, "PBE0-D3(BJ)": 31.2, "r²SCAN-D4": 27.8, "LC-ωPBE-D3(BJ)": 26.9, "ωB97M-V in C-PCM": 36.1}], "agreement": {"margin": 4.0, "all methods": {"on_each_member's_sign": {"agree": 3, "disagree": 0}, "on_each_pair's_order": {"agree": 1, "disagree": 0, "too_close_to_tell": 2}}, "PBE0-D3(BJ) against ωB97M-V": {"on_each_member's_sign": {"agree": 3, "disagree": 0}, "on_each_pair's_order": {"agree": 2, "disagree": 0, "too_close_to_tell": 1}, "mean_difference": 2.03, "mean_absolute_difference_as_percent_of_the_mean_size": 13.8, "mean_absolute_difference_in_changes_between_members_as_percent_of_their_mean_size": 59.4}, "r²SCAN-D4 against ωB97M-V": {"on_each_member's_sign": {"agree": 3, "disagree": 0}, "on_each_pair's_order": {"agree": 2, "disagree": 0, "too_close_to_tell": 1}, "mean_difference": 1.7, "mean_absolute_difference_as_percent_of_the_mean_size": 5.4, "mean_absolute_difference_in_changes_between_members_as_percent_of_their_mean_size": 3.5}, "LC-ωPBE-D3(BJ) against ωB97M-V": {"on_each_member's_sign": {"agree": 3, "disagree": 0}, "on_each_pair's_order": {"agree": 2, "disagree": 0, "too_close_to_tell": 1}, "mean_difference": 1.03, "mean_absolute_difference_as_percent_of_the_mean_size": 3.3, "mean_absolute_difference_in_changes_between_members_as_percent_of_their_mean_size": 8.4}, "ωB97M-V in C-PCM against ωB97M-V": {"on_each_member's_sign": {"agree": 3, "disagree": 0}, "on_each_pair's_order": {"agree": 1, "disagree": 0, "too_close_to_tell": 2}, "mean_difference": 6.93, "mean_absolute_difference_as_percent_of_the_mean_size": 21.9, "mean_absolute_difference_in_changes_between_members_as_percent_of_their_mean_size": 70.6}}}, {"quantity": "the path's highest free energy above the separate reactants at 25 °C, in kJ/mol", "methods_and_checks": ["Each cluster is a free molecule, whose name gives the bond that breaks after a dash, or as atoms 1 and 2 of its SMILES, and one step's rate isn't a film's etch rate. The functionals' values are def2-TZVPD single points by PySCF 2.15.1, in SMD water unless another continuum is named, on B3LYP-D4's structures, which a learned potential proposed, and with B3LYP-D4's vibrations. Any CCSD(T) is Psi4 1.11's DLPNO, with MP2's correction to the basis limit and ωB97M-V's solvation. The separate reactants are the cluster alone, and the etchant with its waters, each at 1 mol/L but for water, which is pure. Every method's barrier is along the path whose top is the lowest found by ωB97M-V, though it may start from a minimum beside that path, and every method's highest free energy is on that same path, which needn't be the lowest by the other methods. These calculations missed their check against measurements. ωB97M-V's barriers are 13 kJ/mol (17%) off on average for molecules in water, and order 49 of 53 clearly different pairs rightly, but its differences are about as far off as the measured ones are large. Against films' etch rates it's 27 kJ/mol (30%) off for Si, Ge and their compounds, and 44 (54%) too low for metals' oxides. It orders only 24 of 35 clear pairs of films rightly, and wrongly makes nitride faster than silica in dilute HF, and Ge slower than Si in H₂O₂.", "A metal starts with at most four neighbours here, fewer than it has in many solids, and so may react far more easily than its film. Its levels include its uptake of water, which is taken to be fast, so they aren't like for like with a nonmetal's. It can take up only the case's own few waters, which it shares with any second metal, so it may still have too few."], "members": [{"member": "Sn(OH)₃–OSn(OH)₂CH₃", "ωB97M-V": -8.4, "PBE0-D3(BJ)": 1.1, "r²SCAN-D4": -20.5, "LC-ωPBE-D3(BJ)": -0.3, "ωB97M-V in C-PCM": -29.9}, {"member": "Sn(CH₃)(OH)₂–OSn(OH)₂CH₃", "ωB97M-V": 17.2, "PBE0-D3(BJ)": 25.5, "r²SCAN-D4": 10.1, "LC-ωPBE-D3(BJ)": 24.8, "ωB97M-V in C-PCM": 5.6}, {"member": "Sn(CH₃)₂(OH)–OSn(OH)₂CH₃", "ωB97M-V": 16.2, "PBE0-D3(BJ)": 31.2, "r²SCAN-D4": 11.5, "LC-ωPBE-D3(BJ)": 26.5, "ωB97M-V in C-PCM": 10.3}], "agreement": {"margin": 4.0, "all methods": {"on_each_member's_sign": {"agree": 2, "disagree": 0, "too_close_to_tell": 1}, "on_each_pair's_order": {"agree": 2, "disagree": 0, "too_close_to_tell": 1}}, "PBE0-D3(BJ) against ωB97M-V": {"on_each_member's_sign": {"agree": 2, "disagree": 0, "too_close_to_tell": 1}, "on_each_pair's_order": {"agree": 2, "disagree": 0, "too_close_to_tell": 1}, "mean_difference": 10.9, "mean_absolute_difference_as_percent_of_the_mean_size": 78.5, "mean_absolute_difference_in_changes_between_members_as_percent_of_their_mean_size": 26.2}, "r²SCAN-D4 against ωB97M-V": {"on_each_member's_sign": {"agree": 3, "disagree": 0}, "on_each_pair's_order": {"agree": 2, "disagree": 0, "too_close_to_tell": 1}, "mean_difference": -7.97, "mean_absolute_difference_as_percent_of_the_mean_size": 57.2, "mean_absolute_difference_in_changes_between_members_as_percent_of_their_mean_size": 28.9}, "LC-ωPBE-D3(BJ) against ωB97M-V": {"on_each_member's_sign": {"agree": 2, "disagree": 0, "too_close_to_tell": 1}, "on_each_pair's_order": {"agree": 2, "disagree": 0, "too_close_to_tell": 1}, "mean_difference": 8.67, "mean_absolute_difference_as_percent_of_the_mean_size": 62.2, "mean_absolute_difference_in_changes_between_members_as_percent_of_their_mean_size": 10.5}, "ωB97M-V in C-PCM against ωB97M-V": {"on_each_member's_sign": {"agree": 3, "disagree": 0}, "on_each_pair's_order": {"agree": 2, "disagree": 0, "too_close_to_tell": 1}, "mean_difference": -13.0, "mean_absolute_difference_as_percent_of_the_mean_size": 93.3, "mean_absolute_difference_in_changes_between_members_as_percent_of_their_mean_size": 60.9}}}]}